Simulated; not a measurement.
{"formula": "Y4MnZn", "space_group": "P-1", "property": "magnetic ground state among collinear orders", "method": {"name": "r²SCAN", "program": "dft", "known_error": "On metals of V to Ni other than oxides and halides in our tests, it told rightly whether a magnet has a net moment or is an antiferromagnet in 82 of 96, made strong magnets' net moments 14% too large on average, and gave moments to 13 of 22 that have no magnetic order. Its competing phases and elements may have used any of our builds. Put on one zero, their energies agreed within 0.13 meV per atom in nine of ten, but about one magnetic run in fifty ended in another state."}, "notes": ["The moments are spins alone, and a site's is that within a sphere whose radius is about 0.4 of its atom's shortest bond.", "A label such as Y3 counts that element's sites, in the structure's order.", "The crystal's structure is within 0.1 Å of space group C2/m.", "Plain r²SCAN's moments in the antiferromagnetic metals that we tested were about right where the measured ones are large, but 1 to 2 μB too high where those are about 2 μB or less. Plain r²SCAN also gives moments, small or large, to many metals that have no magnetic order."], "caution": "Some of these results are doubtful; see the notes after them.", "values": {"magnetic_order": "antiferromagnetic", "kind_of_order_is_decided_in_this_method": null, "net_moment_μB_per_formula_unit": 0.0, "site_moments_μB": {"Y3": [0.22, -0.22], "Y4": [0.32, -0.32], "Mn": [3.78, -3.78]}, "list_of_orders": [{"order": "the ground state's order (spins opposed in none of the Mn–Mn pairs at 2.61 Å, all at 2.77 Å, none at 8.09 Å and all at 8.15 Å)", "energy_meV_per_magnetic_atom": -114}, {"order": "spins opposed in none of the Mn–Mn pairs at 2.61 Å, all at 2.77 Å, none at 8.09 Å and none at 8.15 Å", "energy_meV_per_magnetic_atom": -111}, {"order": "spins opposed in none of the Mn–Mn pairs at 2.61 Å, all at 2.77 Å, all at 8.09 Å and none at 8.15 Å", "energy_meV_per_magnetic_atom": -104}, {"order": "spins opposed in all of the Mn–Mn pairs at 2.61 Å, all at 2.77 Å, none at 8.09 Å and all at 8.15 Å, with much smaller moments on Y", "energy_meV_per_magnetic_atom": -91}, {"order": "parallel spins, with much smaller moments on Y", "energy_meV_per_magnetic_atom": 0}]}, "structure": {"cell": {"a": 5.381, "b": 8.091, "c": 8.574, "alpha": 114.01, "beta": 108.02, "gamma": 90.14}, "sites": [["Y", "2i", 0.0523, 0.2302, 0.1089], ["Y", "2i", 0.1728, 0.7508, 0.3505], ["Y", "2i", 0.3278, 0.5345, 0.6523], ["Y", "2i", 0.4029, 0.0675, 0.8027], ["Mn", "2i", 0.2573, 0.5007, 0.9998], ["Zn", "2i", 0.2088, 0.1361, 0.4145]], "relaxed_in": "r²SCAN", "starting_structure": "a guess, made by putting other elements into a known structure and scaling its cell"}, "ground_state": {"method": "r²SCAN", "program": "dft", "energy_above_hull_meV_per_atom": 87}, "notes_on_the_results": {"notes": ["By their coarse meshes of k-points, the list's energies can be several meV off.", "The crystal's relaxation began in space group C2/c with 12 atoms in the primitive cell, and didn't keep that symmetry.", "Spins are parallel out to 2.61 Å, and opposed in all of the Mn–Mn pairs at 2.77 Å. The spins form (100) layers 2.6 Å apart, two up and two down.", "This is the lowest state found from 25 collinear starts. The list's distances and energies, per Mn, are from rougher runs with fewer k-points, on one structure close to the final one. With the two compared states relaxed and with the full k-points, this state lies 27 meV per Mn below parallel spins. In the list, the lowest state with parallel spins has a net 3.2 μB per formula unit, and the compared run has 1.2. The list leaves out further states, from −84 up.", "Parallel spins gain 228 meV per Mn by a distortion that changes the crystal's symmetry, to which an opposed order led, and the comparison allows for that."]}}